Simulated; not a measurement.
{"series": "Thermal ALD from Ni(iPr-amd)2 and SiH2Cl2", "what_changes": "the film or its face", "about": "These values are gathered from the members' own records, and the series may have further members that aren't given here. A pair of members is compared in the methods that have both. The methods disagree on it if two put it in opposite orders, each by more than any stated margin, and it's otherwise too close to tell if one is within that margin. Signs are counted likewise. A percentage is null where the mean size is within the margin. Agreement between methods doesn't show that they're right.", "quantities": [{"quantity": "the lowest temperature at which the precursor by itself goes on depositing its metal, or a carbide, nitride, oxide or phosphide of it, in K", "methods_and_checks": ["Our own mean-field simulations of thermal ALD on one face of the film, every 25 °C from 50 to 650 °C, with rate constants from plane-wave DFT: rev-vdW-DF2's structures and vibrations, and each functional's single points. Doses are 10 Pa of the precursor for 2 s and 100 Pa of each co-reactant for 10 s. optB88-vdW is close kin to rev-vdW-DF2, and RPBE has no dispersion, which can give a molecule a false barrier to landing. The model has only the film's own surface and buries free carbon only where a quantity says so, so it can miss the decomposition that ends a real window. It assumes that by-products never return, so that an uphill cycle can run, that a dose of Si or B limits itself, and that just one layer of a compound film can react in a cycle, and mixes freely. It also assumes that H and a co-reactant's own species don't crowd the precursor's, though in DFT's layers they do. Many windows rest on that, so a note gives rev-vdW-DF2's value with shared crowding where it differs. Each cycle has its own list of steps, whose choice can change a carbon-bearing precursor's growth hundreds of times, and decide whether there is any. A full layer can jam, since a step's products need their whole size in it, which can give a false lack of growth. Growth can be very sensitive to those sizes: making one residue 7% smaller cut one cycle's a hundredfold, and giving fragments that differ only in H their own sizes, in place of one, moved some onsets by over 200 K, in several functionals alike. Growth counts as the film's where it's near its composition, the precursor doesn't go on depositing with its residues, and no one foreign solid stays favoured, with over one atom a nm² of its foreign elements on the face, through all the doses (in unlimited growth, the precursor's) of the last cycle, or of most of the last ones where they swing. One usually is after some dose, so a real film may be impure. Growth doesn't count as self-limited where a longer dose of the precursor, or of a co-reactant with Al or Zn, was found to raise the deposit steeply, to several layers. All four functionals put every checked deposition from a halide, a carbonyl or RuO4 too far uphill, by about half of its enthalpy's mean size, so a lack of growth, or etching, may be false even where they agree. This model missed our pass mark against published processes (70% of each outcome right, and temperatures within 50 K, better than guessing their median and 75% in order). So did an earlier version, whose cases guided its changes. It ran at its own doses, on flat faces, and is fitted to no case, but wasn't built blind to any. Growth counted, self-limited or not, at any temperature that the paper tried, unless one foreign solid stayed favoured. The figures are rev-vdW-DF2's. Its new cases are too few for a pass. Of 6 processes that grew the metal, it grew it in 3, but all of those are just old cases with one more dose. In 6 that grew an oxide or a nitride, it grew no metal, but nothing else either. For 7 precursors, its temperatures of decomposition were a mean 219 K from the published ones (42% of the absolute temperature; +162 K with its sign), or 120 K (23%; +40 K) if their carbon can become graphite, against 85 K for guessing their median. Many of the published ones are only upper bounds, and one is disputed. On the old cases, which are no test of the changes, it grew the metal in 19 of the 24 that did (RPBE in 4, and rev-vdW-DF2 in 2 if every adsorbate crowds every other), and wrongly in 3 of the 11 that didn't. It was off by 78 K (16%; +58 K) in 18 lowest reported temperatures of growth, against 47 K for guessing, and by 267 K (50%; +255 K) in 8 of decomposition, or 126 K (24%; +37 K) with graphite, against 86 K. Temperatures outside 50 to 650 °C count as those ends, and without graphite 9 of the 15 precursors didn't decompose below 650 °C. Most of the processes that grew the metal burn the ligands of Ru, Rh or Ir, and none confirms the model's growth from a chloride, or of a silicide or an aluminide. The model also missed our pass mark on published processes for Co, Cu, Ni, Pt, W and four nitrides, with no silicide or aluminide among them. They were listed beforehand, but the model was then changed after runs on closely related cycles, and a few weren't calculated. In rev-vdW-DF2 it grew the metal in 13 of 15 that did (7 if every adsorbate crowds every other, and 4 in RPBE), though two of those were only a Cu precursor's own decomposition. The count stayed at 13 until more of nitrogen's steps were added, which made it 14, but that came after these results had been seen, so the gain is no test. It grew the metal in just 2 of 12 more that had been set aside as poorer tests. It grew a conducting nitride in 2 of 10 that did, and only from 450 °C. Of 28 that gave an oxide, another nitride or nothing, it wrongly grew the conductor in 11 (4 with that crowding), and nothing in 14. With O₂ or O₃ as the only co-reactant, all 12 processes of Co, Cu, Ni and W really gave oxides, but it gave the metal in 7. It was off by a mean 122 K (23% of the absolute temperature; +89 K with its sign) in 11 lowest reported temperatures of growth, most of all on the nitrides, against 79 K for guessing their median. In 11 temperatures of decomposition, many only bounds and none on Cu or Ni, it was off by 264 K (51%; +264 K), or 135 K (26%; +84 K) with graphite, against 66 K. Those figures count as 650 °C the 2 that didn't grow below that, and the 7 that didn't decompose (1 with graphite)."], "members": [{"member": "NiSi(010)", "note": "No temperature can be given in optB88-vdW and RPBE. Any metal from the precursor by itself grows at this compound face's rates, though it would soon cover the face, so such growth may be false. As the precursor lands, a ligand already lets go of much of its hold on the metal, so its binding includes that, and its first barriers aren't those of the whole molecule. Whether a search finds such a form is partly chance, and can make similar precursors' binding differ by over 2 eV. The precursor's carbon has no sink in the model's main runs, so any that stays shuts the face, and limits the growth by assumption. A lack of deposition by the precursor alone, or a window's upper end, is therefore no sign that it's stable. In the other limit, if its carbon can also become graphite with no barrier, which may be too easy, the precursor alone still stops up to 650 °C in rev-vdW-DF2. Other residues, or fragments that don't reach bare C, can still shut the face, so that is no sign of stability either. Near or below the simulated amounts of N*, DFT's layers rebuild the face or react, so their saturation is unsure, and a real face may go on reacting.", "rev-vdW-DF2": 873.0, "r²SCAN+rVV10": 923.0}, {"member": "NiSi(111)", "note": "No temperature can be given in rev-vdW-DF2, r²SCAN+rVV10 and RPBE. Any metal from the precursor by itself grows at this compound face's rates, though it would soon cover the face, so such growth may be false. At 550 to 600 °C in optB88-vdW the deposit rises in step with the precursor's dose, though the precursor alone deposits almost nothing. That run has only the shared steps, and may crowd the precursor's own O, N or Si differently, so either result may be false. As the precursor lands, a ligand already lets go of much of its hold on the metal, so its binding includes that, and its first barriers aren't those of the whole molecule. Whether a search finds such a form is partly chance, and can make similar precursors' binding differ by over 2 eV. The precursor's carbon has no sink in the model's main runs, so any that stays shuts the face, and limits the growth by assumption. A lack of deposition by the precursor alone, or a window's upper end, is therefore no sign that it's stable. Only bare C atoms and chains become graphite, so any other fragments can jam the face, and delay that by over 100 K.", "optB88-vdW": 748.0}, {"member": "NiSi₂(111)", "note": "No temperature can be given in RPBE. With shared crowding, 773 K. Any metal from the precursor by itself grows at this compound face's rates, though it would soon cover the face, so such growth may be false. As the precursor lands, a ligand already lets go of much of its hold on the metal, so its binding includes that, and its first barriers aren't those of the whole molecule. Whether a search finds such a form is partly chance, and can make similar precursors' binding differ by over 2 eV. The precursor's carbon has no sink in the model's main runs, so any that stays shuts the face, and limits the growth by assumption. A lack of deposition by the precursor alone, or a window's upper end, is therefore no sign that it's stable. Only bare C atoms and chains become graphite, so any other fragments can jam the face, and delay that by over 100 K.", "r²SCAN+rVV10": 673.0}, {"member": "δ-Ni₂Si(100)", "note": "No temperature can be given in RPBE. Perhaps lower in optB88-vdW. With shared crowding, 323 K. Any metal from the precursor by itself grows at this compound face's rates, though it would soon cover the face, so such growth may be false. The precursor's carbon has no sink in the model's main runs, so any that stays shuts the face, and limits the growth by assumption. A lack of deposition by the precursor alone, or a window's upper end, is therefore no sign that it's stable. In the other limit, if its carbon can also become graphite with no barrier, which may be too easy, the precursor alone first goes on depositing at 200 °C in rev-vdW-DF2. Only bare C atoms and chains become graphite, so any other fragments can jam the face, and delay that by over 100 K.", "rev-vdW-DF2": 473.0, "r²SCAN+rVV10": 548.0, "optB88-vdW": 323.0}]}, {"quantity": "the lowest temperature at which one dose of the precursor by itself leaves a C atom a nm² in broken ligands, in K", "methods_and_checks": ["Our own mean-field simulations of thermal ALD on one face of the film, every 25 °C from 50 to 650 °C, with rate constants from plane-wave DFT: rev-vdW-DF2's structures and vibrations, and each functional's single points. Doses are 10 Pa of the precursor for 2 s and 100 Pa of each co-reactant for 10 s. optB88-vdW is close kin to rev-vdW-DF2, and RPBE has no dispersion, which can give a molecule a false barrier to landing. The model has only the film's own surface and buries free carbon only where a quantity says so, so it can miss the decomposition that ends a real window. It assumes that by-products never return, so that an uphill cycle can run, that a dose of Si or B limits itself, and that just one layer of a compound film can react in a cycle, and mixes freely. It also assumes that H and a co-reactant's own species don't crowd the precursor's, though in DFT's layers they do. Many windows rest on that, so a note gives rev-vdW-DF2's value with shared crowding where it differs. Each cycle has its own list of steps, whose choice can change a carbon-bearing precursor's growth hundreds of times, and decide whether there is any. A full layer can jam, since a step's products need their whole size in it, which can give a false lack of growth. Growth can be very sensitive to those sizes: making one residue 7% smaller cut one cycle's a hundredfold, and giving fragments that differ only in H their own sizes, in place of one, moved some onsets by over 200 K, in several functionals alike. Growth counts as the film's where it's near its composition, the precursor doesn't go on depositing with its residues, and no one foreign solid stays favoured, with over one atom a nm² of its foreign elements on the face, through all the doses (in unlimited growth, the precursor's) of the last cycle, or of most of the last ones where they swing. One usually is after some dose, so a real film may be impure. Growth doesn't count as self-limited where a longer dose of the precursor, or of a co-reactant with Al or Zn, was found to raise the deposit steeply, to several layers. All four functionals put every checked deposition from a halide, a carbonyl or RuO4 too far uphill, by about half of its enthalpy's mean size, so a lack of growth, or etching, may be false even where they agree. This model missed our pass mark against published processes (70% of each outcome right, and temperatures within 50 K, better than guessing their median and 75% in order). So did an earlier version, whose cases guided its changes. It ran at its own doses, on flat faces, and is fitted to no case, but wasn't built blind to any. Growth counted, self-limited or not, at any temperature that the paper tried, unless one foreign solid stayed favoured. The figures are rev-vdW-DF2's. Its new cases are too few for a pass. Of 6 processes that grew the metal, it grew it in 3, but all of those are just old cases with one more dose. In 6 that grew an oxide or a nitride, it grew no metal, but nothing else either. For 7 precursors, its temperatures of decomposition were a mean 219 K from the published ones (42% of the absolute temperature; +162 K with its sign), or 120 K (23%; +40 K) if their carbon can become graphite, against 85 K for guessing their median. Many of the published ones are only upper bounds, and one is disputed. On the old cases, which are no test of the changes, it grew the metal in 19 of the 24 that did (RPBE in 4, and rev-vdW-DF2 in 2 if every adsorbate crowds every other), and wrongly in 3 of the 11 that didn't. It was off by 78 K (16%; +58 K) in 18 lowest reported temperatures of growth, against 47 K for guessing, and by 267 K (50%; +255 K) in 8 of decomposition, or 126 K (24%; +37 K) with graphite, against 86 K. Temperatures outside 50 to 650 °C count as those ends, and without graphite 9 of the 15 precursors didn't decompose below 650 °C. Most of the processes that grew the metal burn the ligands of Ru, Rh or Ir, and none confirms the model's growth from a chloride, or of a silicide or an aluminide. The model also missed our pass mark on published processes for Co, Cu, Ni, Pt, W and four nitrides, with no silicide or aluminide among them. They were listed beforehand, but the model was then changed after runs on closely related cycles, and a few weren't calculated. In rev-vdW-DF2 it grew the metal in 13 of 15 that did (7 if every adsorbate crowds every other, and 4 in RPBE), though two of those were only a Cu precursor's own decomposition. The count stayed at 13 until more of nitrogen's steps were added, which made it 14, but that came after these results had been seen, so the gain is no test. It grew the metal in just 2 of 12 more that had been set aside as poorer tests. It grew a conducting nitride in 2 of 10 that did, and only from 450 °C. Of 28 that gave an oxide, another nitride or nothing, it wrongly grew the conductor in 11 (4 with that crowding), and nothing in 14. With O₂ or O₃ as the only co-reactant, all 12 processes of Co, Cu, Ni and W really gave oxides, but it gave the metal in 7. It was off by a mean 122 K (23% of the absolute temperature; +89 K with its sign) in 11 lowest reported temperatures of growth, most of all on the nitrides, against 79 K for guessing their median. In 11 temperatures of decomposition, many only bounds and none on Cu or Ni, it was off by 264 K (51%; +264 K), or 135 K (26%; +84 K) with graphite, against 66 K. Those figures count as 650 °C the 2 that didn't grow below that, and the 7 that didn't decompose (1 with graphite)."], "members": [{"member": "NiSi(010)", "note": "Perhaps lower in rev-vdW-DF2, r²SCAN+rVV10, optB88-vdW and RPBE. Any metal from the precursor by itself grows at this compound face's rates, though it would soon cover the face, so such growth may be false. As the precursor lands, a ligand already lets go of much of its hold on the metal, so its binding includes that, and its first barriers aren't those of the whole molecule. Whether a search finds such a form is partly chance, and can make similar precursors' binding differ by over 2 eV. The precursor's carbon has no sink in the model's main runs, so any that stays shuts the face, and limits the growth by assumption. A lack of deposition by the precursor alone, or a window's upper end, is therefore no sign that it's stable. In the other limit, if its carbon can also become graphite with no barrier, which may be too easy, the precursor alone still stops up to 650 °C in rev-vdW-DF2. Other residues, or fragments that don't reach bare C, can still shut the face, so that is no sign of stability either. Near or below the simulated amounts of N*, DFT's layers rebuild the face or react, so their saturation is unsure, and a real face may go on reacting.", "rev-vdW-DF2": 323.0, "r²SCAN+rVV10": 323.0, "optB88-vdW": 323.0, "RPBE": 323.0}, {"member": "NiSi(111)", "note": "None up to 923 K in RPBE. Perhaps lower in rev-vdW-DF2, r²SCAN+rVV10 and optB88-vdW. Any metal from the precursor by itself grows at this compound face's rates, though it would soon cover the face, so such growth may be false. At 550 to 600 °C in optB88-vdW the deposit rises in step with the precursor's dose, though the precursor alone deposits almost nothing. That run has only the shared steps, and may crowd the precursor's own O, N or Si differently, so either result may be false. As the precursor lands, a ligand already lets go of much of its hold on the metal, so its binding includes that, and its first barriers aren't those of the whole molecule. Whether a search finds such a form is partly chance, and can make similar precursors' binding differ by over 2 eV. The precursor's carbon has no sink in the model's main runs, so any that stays shuts the face, and limits the growth by assumption. A lack of deposition by the precursor alone, or a window's upper end, is therefore no sign that it's stable. Only bare C atoms and chains become graphite, so any other fragments can jam the face, and delay that by over 100 K.", "rev-vdW-DF2": 323.0, "r²SCAN+rVV10": 323.0, "optB88-vdW": 323.0}, {"member": "NiSi₂(111)", "note": "None up to 923 K in RPBE. Any metal from the precursor by itself grows at this compound face's rates, though it would soon cover the face, so such growth may be false. As the precursor lands, a ligand already lets go of much of its hold on the metal, so its binding includes that, and its first barriers aren't those of the whole molecule. Whether a search finds such a form is partly chance, and can make similar precursors' binding differ by over 2 eV. The precursor's carbon has no sink in the model's main runs, so any that stays shuts the face, and limits the growth by assumption. A lack of deposition by the precursor alone, or a window's upper end, is therefore no sign that it's stable. Only bare C atoms and chains become graphite, so any other fragments can jam the face, and delay that by over 100 K."}, {"member": "δ-Ni₂Si(100)", "note": "None up to 923 K in RPBE. Perhaps lower in rev-vdW-DF2, r²SCAN+rVV10 and optB88-vdW. Any metal from the precursor by itself grows at this compound face's rates, though it would soon cover the face, so such growth may be false. The precursor's carbon has no sink in the model's main runs, so any that stays shuts the face, and limits the growth by assumption. A lack of deposition by the precursor alone, or a window's upper end, is therefore no sign that it's stable. In the other limit, if its carbon can also become graphite with no barrier, which may be too easy, the precursor alone first goes on depositing at 200 °C in rev-vdW-DF2. Only bare C atoms and chains become graphite, so any other fragments can jam the face, and delay that by over 100 K.", "rev-vdW-DF2": 323.0, "r²SCAN+rVV10": 323.0, "optB88-vdW": 323.0}]}, {"quantity": "the lowest temperature at which the precursor by itself goes on depositing if its carbon can also become graphite with no barrier, in K", "methods_and_checks": ["Our own mean-field simulations of thermal ALD on one face of the film, every 25 °C from 50 to 650 °C, with rate constants from plane-wave DFT: rev-vdW-DF2's structures and vibrations, and each functional's single points. Doses are 10 Pa of the precursor for 2 s and 100 Pa of each co-reactant for 10 s. optB88-vdW is close kin to rev-vdW-DF2, and RPBE has no dispersion, which can give a molecule a false barrier to landing. The model has only the film's own surface and buries free carbon only where a quantity says so, so it can miss the decomposition that ends a real window. It assumes that by-products never return, so that an uphill cycle can run, that a dose of Si or B limits itself, and that just one layer of a compound film can react in a cycle, and mixes freely. It also assumes that H and a co-reactant's own species don't crowd the precursor's, though in DFT's layers they do. Many windows rest on that, so a note gives rev-vdW-DF2's value with shared crowding where it differs. Each cycle has its own list of steps, whose choice can change a carbon-bearing precursor's growth hundreds of times, and decide whether there is any. A full layer can jam, since a step's products need their whole size in it, which can give a false lack of growth. Growth can be very sensitive to those sizes: making one residue 7% smaller cut one cycle's a hundredfold, and giving fragments that differ only in H their own sizes, in place of one, moved some onsets by over 200 K, in several functionals alike. Growth counts as the film's where it's near its composition, the precursor doesn't go on depositing with its residues, and no one foreign solid stays favoured, with over one atom a nm² of its foreign elements on the face, through all the doses (in unlimited growth, the precursor's) of the last cycle, or of most of the last ones where they swing. One usually is after some dose, so a real film may be impure. Growth doesn't count as self-limited where a longer dose of the precursor, or of a co-reactant with Al or Zn, was found to raise the deposit steeply, to several layers. All four functionals put every checked deposition from a halide, a carbonyl or RuO4 too far uphill, by about half of its enthalpy's mean size, so a lack of growth, or etching, may be false even where they agree. This model missed our pass mark against published processes (70% of each outcome right, and temperatures within 50 K, better than guessing their median and 75% in order). So did an earlier version, whose cases guided its changes. It ran at its own doses, on flat faces, and is fitted to no case, but wasn't built blind to any. Growth counted, self-limited or not, at any temperature that the paper tried, unless one foreign solid stayed favoured. The figures are rev-vdW-DF2's. Its new cases are too few for a pass. Of 6 processes that grew the metal, it grew it in 3, but all of those are just old cases with one more dose. In 6 that grew an oxide or a nitride, it grew no metal, but nothing else either. For 7 precursors, its temperatures of decomposition were a mean 219 K from the published ones (42% of the absolute temperature; +162 K with its sign), or 120 K (23%; +40 K) if their carbon can become graphite, against 85 K for guessing their median. Many of the published ones are only upper bounds, and one is disputed. On the old cases, which are no test of the changes, it grew the metal in 19 of the 24 that did (RPBE in 4, and rev-vdW-DF2 in 2 if every adsorbate crowds every other), and wrongly in 3 of the 11 that didn't. It was off by 78 K (16%; +58 K) in 18 lowest reported temperatures of growth, against 47 K for guessing, and by 267 K (50%; +255 K) in 8 of decomposition, or 126 K (24%; +37 K) with graphite, against 86 K. Temperatures outside 50 to 650 °C count as those ends, and without graphite 9 of the 15 precursors didn't decompose below 650 °C. Most of the processes that grew the metal burn the ligands of Ru, Rh or Ir, and none confirms the model's growth from a chloride, or of a silicide or an aluminide. The model also missed our pass mark on published processes for Co, Cu, Ni, Pt, W and four nitrides, with no silicide or aluminide among them. They were listed beforehand, but the model was then changed after runs on closely related cycles, and a few weren't calculated. In rev-vdW-DF2 it grew the metal in 13 of 15 that did (7 if every adsorbate crowds every other, and 4 in RPBE), though two of those were only a Cu precursor's own decomposition. The count stayed at 13 until more of nitrogen's steps were added, which made it 14, but that came after these results had been seen, so the gain is no test. It grew the metal in just 2 of 12 more that had been set aside as poorer tests. It grew a conducting nitride in 2 of 10 that did, and only from 450 °C. Of 28 that gave an oxide, another nitride or nothing, it wrongly grew the conductor in 11 (4 with that crowding), and nothing in 14. With O₂ or O₃ as the only co-reactant, all 12 processes of Co, Cu, Ni and W really gave oxides, but it gave the metal in 7. It was off by a mean 122 K (23% of the absolute temperature; +89 K with its sign) in 11 lowest reported temperatures of growth, most of all on the nitrides, against 79 K for guessing their median. In 11 temperatures of decomposition, many only bounds and none on Cu or Ni, it was off by 264 K (51%; +264 K), or 135 K (26%; +84 K) with graphite, against 66 K. Those figures count as 650 °C the 2 that didn't grow below that, and the 7 that didn't decompose (1 with graphite)."], "members": [{"member": "NiSi(010)", "note": "No temperature can be given in rev-vdW-DF2, r²SCAN+rVV10, optB88-vdW and RPBE. Any metal from the precursor by itself grows at this compound face's rates, though it would soon cover the face, so such growth may be false. As the precursor lands, a ligand already lets go of much of its hold on the metal, so its binding includes that, and its first barriers aren't those of the whole molecule. Whether a search finds such a form is partly chance, and can make similar precursors' binding differ by over 2 eV. The precursor's carbon has no sink in the model's main runs, so any that stays shuts the face, and limits the growth by assumption. A lack of deposition by the precursor alone, or a window's upper end, is therefore no sign that it's stable. In the other limit, if its carbon can also become graphite with no barrier, which may be too easy, the precursor alone still stops up to 650 °C in rev-vdW-DF2. Other residues, or fragments that don't reach bare C, can still shut the face, so that is no sign of stability either. Near or below the simulated amounts of N*, DFT's layers rebuild the face or react, so their saturation is unsure, and a real face may go on reacting."}, {"member": "NiSi(111)", "note": "No temperature can be given in RPBE. Any metal from the precursor by itself grows at this compound face's rates, though it would soon cover the face, so such growth may be false. At 550 to 600 °C in optB88-vdW the deposit rises in step with the precursor's dose, though the precursor alone deposits almost nothing. That run has only the shared steps, and may crowd the precursor's own O, N or Si differently, so either result may be false. As the precursor lands, a ligand already lets go of much of its hold on the metal, so its binding includes that, and its first barriers aren't those of the whole molecule. Whether a search finds such a form is partly chance, and can make similar precursors' binding differ by over 2 eV. The precursor's carbon has no sink in the model's main runs, so any that stays shuts the face, and limits the growth by assumption. A lack of deposition by the precursor alone, or a window's upper end, is therefore no sign that it's stable. Only bare C atoms and chains become graphite, so any other fragments can jam the face, and delay that by over 100 K.", "r²SCAN+rVV10": 698.0, "optB88-vdW": 673.0}, {"member": "NiSi₂(111)", "note": "No temperature can be given in RPBE. With shared crowding, none. Any metal from the precursor by itself grows at this compound face's rates, though it would soon cover the face, so such growth may be false. As the precursor lands, a ligand already lets go of much of its hold on the metal, so its binding includes that, and its first barriers aren't those of the whole molecule. Whether a search finds such a form is partly chance, and can make similar precursors' binding differ by over 2 eV. The precursor's carbon has no sink in the model's main runs, so any that stays shuts the face, and limits the growth by assumption. A lack of deposition by the precursor alone, or a window's upper end, is therefore no sign that it's stable. Only bare C atoms and chains become graphite, so any other fragments can jam the face, and delay that by over 100 K.", "r²SCAN+rVV10": 673.0}, {"member": "δ-Ni₂Si(100)", "note": "No temperature can be given in RPBE. Perhaps lower in optB88-vdW. With shared crowding, 323 K. Any metal from the precursor by itself grows at this compound face's rates, though it would soon cover the face, so such growth may be false. The precursor's carbon has no sink in the model's main runs, so any that stays shuts the face, and limits the growth by assumption. A lack of deposition by the precursor alone, or a window's upper end, is therefore no sign that it's stable. In the other limit, if its carbon can also become graphite with no barrier, which may be too easy, the precursor alone first goes on depositing at 200 °C in rev-vdW-DF2. Only bare C atoms and chains become graphite, so any other fragments can jam the face, and delay that by over 100 K.", "rev-vdW-DF2": 473.0, "r²SCAN+rVV10": 548.0, "optB88-vdW": 323.0}]}, {"quantity": "the width of the film's window of self-limited growth up to 400 °C, in K (25 for each temperature in it)", "methods_and_checks": ["Our own mean-field simulations of thermal ALD on one face of the film, every 25 °C from 50 to 650 °C, with rate constants from plane-wave DFT: rev-vdW-DF2's structures and vibrations, and each functional's single points. Doses are 10 Pa of the precursor for 2 s and 100 Pa of each co-reactant for 10 s. optB88-vdW is close kin to rev-vdW-DF2, and RPBE has no dispersion, which can give a molecule a false barrier to landing. The model has only the film's own surface and buries free carbon only where a quantity says so, so it can miss the decomposition that ends a real window. It assumes that by-products never return, so that an uphill cycle can run, that a dose of Si or B limits itself, and that just one layer of a compound film can react in a cycle, and mixes freely. It also assumes that H and a co-reactant's own species don't crowd the precursor's, though in DFT's layers they do. Many windows rest on that, so a note gives rev-vdW-DF2's value with shared crowding where it differs. Each cycle has its own list of steps, whose choice can change a carbon-bearing precursor's growth hundreds of times, and decide whether there is any. A full layer can jam, since a step's products need their whole size in it, which can give a false lack of growth. Growth can be very sensitive to those sizes: making one residue 7% smaller cut one cycle's a hundredfold, and giving fragments that differ only in H their own sizes, in place of one, moved some onsets by over 200 K, in several functionals alike. Growth counts as the film's where it's near its composition, the precursor doesn't go on depositing with its residues, and no one foreign solid stays favoured, with over one atom a nm² of its foreign elements on the face, through all the doses (in unlimited growth, the precursor's) of the last cycle, or of most of the last ones where they swing. One usually is after some dose, so a real film may be impure. Growth doesn't count as self-limited where a longer dose of the precursor, or of a co-reactant with Al or Zn, was found to raise the deposit steeply, to several layers. All four functionals put every checked deposition from a halide, a carbonyl or RuO4 too far uphill, by about half of its enthalpy's mean size, so a lack of growth, or etching, may be false even where they agree. This model missed our pass mark against published processes (70% of each outcome right, and temperatures within 50 K, better than guessing their median and 75% in order). So did an earlier version, whose cases guided its changes. It ran at its own doses, on flat faces, and is fitted to no case, but wasn't built blind to any. Growth counted, self-limited or not, at any temperature that the paper tried, unless one foreign solid stayed favoured. The figures are rev-vdW-DF2's. Its new cases are too few for a pass. Of 6 processes that grew the metal, it grew it in 3, but all of those are just old cases with one more dose. In 6 that grew an oxide or a nitride, it grew no metal, but nothing else either. For 7 precursors, its temperatures of decomposition were a mean 219 K from the published ones (42% of the absolute temperature; +162 K with its sign), or 120 K (23%; +40 K) if their carbon can become graphite, against 85 K for guessing their median. Many of the published ones are only upper bounds, and one is disputed. On the old cases, which are no test of the changes, it grew the metal in 19 of the 24 that did (RPBE in 4, and rev-vdW-DF2 in 2 if every adsorbate crowds every other), and wrongly in 3 of the 11 that didn't. It was off by 78 K (16%; +58 K) in 18 lowest reported temperatures of growth, against 47 K for guessing, and by 267 K (50%; +255 K) in 8 of decomposition, or 126 K (24%; +37 K) with graphite, against 86 K. Temperatures outside 50 to 650 °C count as those ends, and without graphite 9 of the 15 precursors didn't decompose below 650 °C. Most of the processes that grew the metal burn the ligands of Ru, Rh or Ir, and none confirms the model's growth from a chloride, or of a silicide or an aluminide. The model also missed our pass mark on published processes for Co, Cu, Ni, Pt, W and four nitrides, with no silicide or aluminide among them. They were listed beforehand, but the model was then changed after runs on closely related cycles, and a few weren't calculated. In rev-vdW-DF2 it grew the metal in 13 of 15 that did (7 if every adsorbate crowds every other, and 4 in RPBE), though two of those were only a Cu precursor's own decomposition. The count stayed at 13 until more of nitrogen's steps were added, which made it 14, but that came after these results had been seen, so the gain is no test. It grew the metal in just 2 of 12 more that had been set aside as poorer tests. It grew a conducting nitride in 2 of 10 that did, and only from 450 °C. Of 28 that gave an oxide, another nitride or nothing, it wrongly grew the conductor in 11 (4 with that crowding), and nothing in 14. With O₂ or O₃ as the only co-reactant, all 12 processes of Co, Cu, Ni and W really gave oxides, but it gave the metal in 7. It was off by a mean 122 K (23% of the absolute temperature; +89 K with its sign) in 11 lowest reported temperatures of growth, most of all on the nitrides, against 79 K for guessing their median. In 11 temperatures of decomposition, many only bounds and none on Cu or Ni, it was off by 264 K (51%; +264 K), or 135 K (26%; +84 K) with graphite, against 66 K. Those figures count as 650 °C the 2 that didn't grow below that, and the 7 that didn't decompose (1 with graphite)."], "members": [{"member": "NiSi(010)", "note": "Any metal from the precursor by itself grows at this compound face's rates, though it would soon cover the face, so such growth may be false. As the precursor lands, a ligand already lets go of much of its hold on the metal, so its binding includes that, and its first barriers aren't those of the whole molecule. Whether a search finds such a form is partly chance, and can make similar precursors' binding differ by over 2 eV. The precursor's carbon has no sink in the model's main runs, so any that stays shuts the face, and limits the growth by assumption. A lack of deposition by the precursor alone, or a window's upper end, is therefore no sign that it's stable. In the other limit, if its carbon can also become graphite with no barrier, which may be too easy, the precursor alone still stops up to 650 °C in rev-vdW-DF2. Other residues, or fragments that don't reach bare C, can still shut the face, so that is no sign of stability either. Near or below the simulated amounts of N*, DFT's layers rebuild the face or react, so their saturation is unsure, and a real face may go on reacting.", "rev-vdW-DF2": 0.0, "r²SCAN+rVV10": 0.0, "optB88-vdW": 0.0, "RPBE": 0.0}, {"member": "NiSi(111)", "note": "Any metal from the precursor by itself grows at this compound face's rates, though it would soon cover the face, so such growth may be false. At 550 to 600 °C in optB88-vdW the deposit rises in step with the precursor's dose, though the precursor alone deposits almost nothing. That run has only the shared steps, and may crowd the precursor's own O, N or Si differently, so either result may be false. As the precursor lands, a ligand already lets go of much of its hold on the metal, so its binding includes that, and its first barriers aren't those of the whole molecule. Whether a search finds such a form is partly chance, and can make similar precursors' binding differ by over 2 eV. The precursor's carbon has no sink in the model's main runs, so any that stays shuts the face, and limits the growth by assumption. A lack of deposition by the precursor alone, or a window's upper end, is therefore no sign that it's stable. Only bare C atoms and chains become graphite, so any other fragments can jam the face, and delay that by over 100 K. Growth counts as self-limited at 525 °C in optB88-vdW, though it's unlimited at a lower temperature. Only thresholds tell the two apart, so it may still rise in step with the dose.", "rev-vdW-DF2": 0.0, "r²SCAN+rVV10": 0.0, "optB88-vdW": 0.0, "RPBE": 0.0}, {"member": "NiSi₂(111)", "note": "With shared crowding, 25 K. Any metal from the precursor by itself grows at this compound face's rates, though it would soon cover the face, so such growth may be false. As the precursor lands, a ligand already lets go of much of its hold on the metal, so its binding includes that, and its first barriers aren't those of the whole molecule. Whether a search finds such a form is partly chance, and can make similar precursors' binding differ by over 2 eV. The precursor's carbon has no sink in the model's main runs, so any that stays shuts the face, and limits the growth by assumption. A lack of deposition by the precursor alone, or a window's upper end, is therefore no sign that it's stable. Only bare C atoms and chains become graphite, so any other fragments can jam the face, and delay that by over 100 K. ", "rev-vdW-DF2": 0.0, "r²SCAN+rVV10": 0.0, "optB88-vdW": 0.0, "RPBE": 0.0}, {"member": "δ-Ni₂Si(100)", "note": "Any metal from the precursor by itself grows at this compound face's rates, though it would soon cover the face, so such growth may be false. The precursor's carbon has no sink in the model's main runs, so any that stays shuts the face, and limits the growth by assumption. A lack of deposition by the precursor alone, or a window's upper end, is therefore no sign that it's stable. In the other limit, if its carbon can also become graphite with no barrier, which may be too easy, the precursor alone first goes on depositing at 200 °C in rev-vdW-DF2. Only bare C atoms and chains become graphite, so any other fragments can jam the face, and delay that by over 100 K. At 150 °C in optB88-vdW the cycles don't settle, but swing, and their mean is given. Such swings need the model's uniform layer, and may not be real. In rev-vdW-DF2 at 150 to 275 °C a dose converts or removes nearly all of the main solid in the one layer within reach, so with a deeper reach it might go on.", "rev-vdW-DF2": 0.0, "r²SCAN+rVV10": 0.0, "optB88-vdW": 0.0, "RPBE": 0.0}], "agreement": {"all methods but RPBE": {"on_each_member's_sign": {"agree": 0, "disagree": 0, "too_close_to_tell": 4}, "on_each_pair's_order": {"agree": 0, "disagree": 0, "too_close_to_tell": 6}}, "all methods": {"on_each_member's_sign": {"agree": 0, "disagree": 0, "too_close_to_tell": 4}, "on_each_pair's_order": {"agree": 0, "disagree": 0, "too_close_to_tell": 6}}, "r²SCAN+rVV10 against rev-vdW-DF2": {"on_each_member's_sign": {"agree": 0, "disagree": 0, "too_close_to_tell": 4}, "on_each_pair's_order": {"agree": 0, "disagree": 0, "too_close_to_tell": 6}, "mean_difference": 0.0, "mean_absolute_difference_as_percent_of_the_mean_size": null, "mean_absolute_difference_in_changes_between_members_as_percent_of_their_mean_size": null}, "optB88-vdW against rev-vdW-DF2": {"on_each_member's_sign": {"agree": 0, "disagree": 0, "too_close_to_tell": 4}, "on_each_pair's_order": {"agree": 0, "disagree": 0, "too_close_to_tell": 6}, "mean_difference": 0.0, "mean_absolute_difference_as_percent_of_the_mean_size": null, "mean_absolute_difference_in_changes_between_members_as_percent_of_their_mean_size": null}, "RPBE against rev-vdW-DF2": {"on_each_member's_sign": {"agree": 0, "disagree": 0, "too_close_to_tell": 4}, "on_each_pair's_order": {"agree": 0, "disagree": 0, "too_close_to_tell": 6}, "mean_difference": 0.0, "mean_absolute_difference_as_percent_of_the_mean_size": null, "mean_absolute_difference_in_changes_between_members_as_percent_of_their_mean_size": null}}}]}